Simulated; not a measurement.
{"reaction": "Sc(Me-amd)Cp2 + N2H4 → Sc(Me-amd)(NH2NH)Cp + CpH", "what": "Protolysis in the gas: the NH2NH of N2H4 takes the place of Cp on Sc, and that leaves with its H.", "abbreviations": {"Me-amd": "N,N'-dimethylacetamidinate, C4H9N2", "CpH": "cyclopentadiene, C5H6", "Cp": "cyclopentadienyl, C5H5"}, "about": "One reaction of two uncharged molecules in the gas. The first is a precursor for atomic layer or chemical vapour deposition, a fragment of one or the product of its earlier exchanges, and the other a co-reactant, etchant, by-product or radical that it may meet. Such reactions run where doses overlap, and are only analogues of those on a surface. The reaction was listed by rule, so the same pair may react faster in another way, and its molecules may never have been made. Each is taken as a monomer, though some, such as BH3 and many of Al's, dimerise. Formulas show which atoms are joined, and no multiple bonds.", "method": {"program": "PySCF 2.15.1, in Gaussian basis sets with density fitting. Elements beyond Kr have scalar-relativistic core potentials, and lighter ones no relativity.", "search": "The learned potential OrbMol-v2 searched each molecule's shapes, conformers and spins. It sought the path from random guesses with the bonds half made, and by drawing the free molecules together, and followed each saddle down on both sides. Isomers of one complex are taken to interconvert freely.", "structures": "The lowest few forms of each molecule and the lowest path's saddles were relaxed in ωB97X-D3(BJ), in def2-TZVP with def2-SVP on C and H. So were that path's intermediates, and the reactants' complex and the deepest one where the potential binds them by over 34 kJ/mol, in one whole spin. That functional also gave the harmonic vibrations (by finite differences), the dipoles, the Mayer bond orders and the Hirshfeld charges, whose free atoms are spherical, spin-restricted Hartree–Fock ones.", "energies": "Single points on those structures in def2-TZVPD, with no counterpoise correction. ωB97M-V is the main method, and each molecule has the spin that is lowest in it. Open shells are unrestricted, and so is a singlet saddle, pair's complex or molecule with a partly filled d shell, where ωB97X-D3(BJ) finds that lower. Those states were tested for stability only in that functional, from which the others start. The d⁰ molecules of Cr, Ru and Os were tested too, unless a doubt says otherwise, but are taken as open shells only where all four functionals prefer that by 8 kJ/mol or more, since exact exchange favours it. Other singlet molecules are restricted and untested. r²SCAN has no exact exchange, and usually puts barriers too low. Spin–orbit coupling is left out, but for the levels of free O, OH and halogen atoms, which are from separate first-order PBE0 runs in our DFT code.", "thermal_terms": "Ideal gases at 1 bar, of rigid rotors with unscaled harmonic vibrations, each in one conformer. The entropy of modes under about 100 cm⁻¹ is damped by Grimme's formula. All the methods share these terms.", "rates": "Transition-state theory from the free reactants over each saddle, with Eckart's tunnelling. That is in series with their meeting, as hard spheres 5 Å across, and with the products' parting, by detailed balance with such a meeting (or for a single product, with its falling apart at kT/h). They're forward rates, in the limit of high pressure, with any complex in a steady state. An error of 10 kJ/mol changes one eightfold at 300 °C. The shared entropies' error can be tenfold too, and isn't in the spread."}, "known_errors": ["Against measurements on small molecules, ωB97M-V missed three of our five marks. Its reaction enthalpies are off by 7 kJ/mol on average (8%) in 27 cases with no transition metal, which passed, and by 20 (24%) in 14 with one, which missed. Its 16 rates of abstraction are off threefold on average, which passed. Its 12 other rates are off twentyfold, and their changes between like cases by 106%, which missed. The worst are its only two of transition metals: Ti(NMe2)4 with NH3 is ten million times too slow, for no known reason, and Fe(CO)4 with H2, which changes spin, 20,000 times too fast. Its 20 activation energies are off by 7 kJ/mol (42%), which missed. In that order CCSD(T), which lacks that Ti case, is off by 6%, 16%, elevenfold, eightfold and 21%. Four more cases have no calculated rate. Nearly all the rates are of silanes and germanes, and none is of Mo, W, Ru, Rh or Ir, nor of an exchange between centres, a silylation, an addition to an oxo or a transfer of O.", "In 47 random cases with a rate, most of them small, a separate search from other random starts gave one over ten times higher in 1 (2%), by 300,000 times, and over ten times lower in 2.", "DFT refines only the potential's lowest saddle for a stage, unless that fails. "], "molecules": {"Sc(Me-amd)Cp2": {"spin": "singlet", "reacting_bonds": ["Sc–C 2.47 Å, order 0.37; summed over that group's 5 donor atoms, 1.74"], "charges_e": ["Sc +0.42"], "dipole_D": 2.59, "symmetry_number": 1}, "N2H4": {"spin": "singlet", "reacting_bonds": ["H–N 1.02 Å, order 0.99"], "dipole_D": 2.04, "symmetry_number": 2}, "Sc(Me-amd)(NH2NH)Cp": {"spin": "singlet", "reacting_bonds": ["Sc–N 2.00 Å, order 0.74; summed over that group's 2 donor atoms, 1.15"], "charges_e": ["Sc +0.46"], "dipole_D": 2.28, "symmetry_number": 1}, "CpH": {"spin": "singlet", "reacting_bonds": ["H–C 1.11 Å, order 0.92"], "dipole_D": 0.49, "symmetry_number": 2}}, "reaction_enthalpy_at_298_K_kJ_mol": {"ωB97M-V": 62.8, "PW6B95-D3(BJ)": 70.3, "PBE0-D3(BJ)": 64.1, "r²SCAN-D4": 58.6, "range": "11.7 kJ/mol, 18% of their mean size", "signs": "agree"}, "of_which_zero_point_kJ_mol": -6.0, "ωB97M-V_reaction_free_energy_at_1_bar_kJ_mol": {"100 °C": 58.1, "200 °C": 56.4, "300 °C": 54.7, "400 °C": 52.9}, "paths": [{"whole_spin": "singlet", "tries": 240, "path": "The lowest found. A lower one may exist.", "stages": [{"imaginary_mode_cm-1": "1002i", "enthalpy_over_the_free_reactants_at_298_K_kJ_mol": {"ωB97M-V": 92.1, "PW6B95-D3(BJ)": 93.3, "PBE0-D3(BJ)": 81.9, "r²SCAN-D4": 69.2, "range": "24.1 kJ/mol, 29% of their mean size", "signs": "agree"}, "of_which_zero_point_kJ_mol": -10.8, "entropy_at_298_K_J_mol_K": -189.8, "parting": ["Sc–C 2.90 Å, order 0.18; summed over that group's 5 donor atoms, 0.39", "H–N 1.48 Å, order 0.25"], "forming": ["Sc–N 2.12 Å, order 0.62; summed over that group's 2 donor atoms, 1.05", "H–C 1.29 Å, order 0.61"], "charge_on_the_first_reactants_atoms_e": -0.07, "structure_Å": "Sc 0.00 0.00 0.00; C -0.20 0.29 -3.41; H -0.79 1.17 -3.72; H -0.31 -0.48 -4.20; H 0.86 0.59 -3.41; N -0.55 -0.20 -2.10; C -1.80 -0.50 -1.78; C -2.94 -0.38 -2.76; H -3.30 0.66 -2.77; H -3.78 -1.03 -2.49; H -2.62 -0.63 -3.78; N -1.97 -0.84 -0.51; C -3.29 -0.94 0.06; H -3.20 -1.13 1.14; H -3.89 -0.01 -0.04; H -3.88 -1.77 -0.37; C 3.06 -0.13 0.24; H 3.06 0.55 1.09; C 2.69 0.18 -1.06; H 2.37 1.16 -1.42; C 2.89 -0.99 -1.89; H 2.66 -1.06 -2.95; C 3.36 -2.01 -1.10; H 3.58 -3.03 -1.42; C 3.37 -1.55 0.29; H 4.01 -1.99 1.07; C 0.84 2.30 0.59; H 1.89 2.54 0.43; C 0.28 1.74 1.76; H 0.82 1.46 2.66; C -1.12 1.59 1.55; H -1.83 1.17 2.26; C -1.42 2.06 0.25; H -2.40 2.07 -0.21; C -0.21 2.49 -0.35; H -0.10 2.90 -1.36; N 0.68 -1.98 0.33; H 0.30 -2.85 -0.03; H 2.15 -1.91 0.46; N 0.03 -1.61 1.56; H -0.88 -2.05 1.67; H 0.60 -1.79 2.37"}], "lowest_complexes_found": [{"what": "the reactants' complex", "enthalpy_over_the_free_reactants_at_298_K_kJ_mol": {"ωB97M-V": -40.9, "PW6B95-D3(BJ)": -42.7, "PBE0-D3(BJ)": -34.2, "r²SCAN-D4": -41.3, "range": "8.5 kJ/mol, 21% of their mean size", "signs": "agree"}, "entropy_at_298_K_J_mol_K": -192.1, "parting": ["Sc–C 2.51 Å, order 0.35; summed over that group's 5 donor atoms, 1.61", "H–N 1.01 Å, order 0.94"], "forming": ["Sc–N 2.42 Å, order 0.36; summed over that group's 2 donor atoms, 0.38", "H–C 2.57 Å, order 0.00"], "charge_on_the_first_reactants_atoms_e": -0.18}]}], "rates": {"°C": [100, 200, 300, 400], "log10_rate_constant_cm3_per_molecule_and_s": {"ωB97M-V": [-28.9, -26.1, -24.2, -22.8], "PW6B95-D3(BJ)": [-29.1, -26.2, -24.3, -22.9], "PBE0-D3(BJ)": [-27.5, -25.0, -23.3, -22.0], "r²SCAN-D4": [-25.8, -23.6, -22.1, -21.0], "range": [3.3, 2.6, 2.2, 1.9]}, "ωB97M-V_log10_chance_per_collision": [-19.5, -16.8, -14.9, -13.5], "ωB97M-V_limited_at_300_°C_by": "a saddle", "ωB97M-V_tunnelling_factor_at_the_highest_saddle": [2.0, 1.5, 1.3, 1.2]}, "run_times": ["search over shapes, conformers and spins, with the learned potential OrbMol-v2, 2 runs (31 to 36 atoms): 224 to 373 s each on 16 vCPUs (AMD EPYC).", "ωB97X-D3(BJ) relaxations and vibrations, and single points in four functionals, in PySCF, 2 runs (31 to 36 atoms): 6,849 to 10,709 s each on 16 vCPUs (AMD EPYC).", "search over shapes, conformers and spins, with the learned potential OrbMol-v2, 2 runs (6 to 11 atoms): 16 to 20 s each on 4 vCPUs (AMD EPYC).", "ωB97X-D3(BJ) relaxations and vibrations, and single points in four functionals, in PySCF, 2 runs (6 to 11 atoms): 35 to 154 s each on 4 vCPUs (AMD EPYC).", "search for a reaction's path, with the learned potential OrbMol-v2, 2 runs (42 atoms): 4,240 to 4,771 s each on 16 vCPUs (AMD EPYC).", "ωB97X-D3(BJ) saddle search and vibrations, and single points in four functionals, in PySCF (42 atoms): 13,868 s on 32 vCPUs (AMD EPYC).", "ωB97X-D3(BJ) relaxation of a complex, its vibrations, and single points in four functionals, in PySCF (42 atoms): 11,299 s on 32 vCPUs (Intel Xeon)."]}